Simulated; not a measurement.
{"series": "Paramagnetic pairs with Mg on a site of Ga in zinc-blende GaP, at the charge -1", "what_changes": "its partner (a small v is a vacancy)", "about": "These values are gathered from the members' own records, and the series may have further members that aren't given here. A pair of members is compared in the methods that have both. The methods disagree on it if two put it in opposite orders, each by more than any stated margin, and it's otherwise too close to tell if one is within that margin. Signs are counted likewise. A percentage is null where the mean size is within the margin. Agreement between methods doesn't show that they're right.", "quantities": [{"quantity": "the principal hyperfine coupling of ⁶⁹Ga, for the shell and along the axis where it's largest in HSE06, in MHz", "methods_and_checks": ["These are calculated by DFT in VASP, in HSE06, a dielectric-dependent PBE0, r²SCAN and PBEsol, all at HSE06's static structure, with no spin–orbit coupling. Even in the hybrids, a small isotropic part can be off by tens of per cent or more for that reason, as each record's tests on radicals show. Each cell has one k-point. For the same spin density a coupling goes as 1/S. Against measured couplings, HSE06's median error in size was 7% for nuclei other than transition-metal guests' own, which passed our check, and 39% for those, which missed it: d³ and d⁵ ions were too small, and the d⁷ and d⁸ ions of Co, Ni and Cu too large."], "members": [{"member": "Cd_Ga, S = 1/2", "HSE06": -48.7, "DD-PBE0": -37.9, "r²SCAN": -38.7, "PBEsol": -26.6}, {"member": "H_i, S = 1/2", "note": "never the lowest charge", "HSE06": 1635.0, "DD-PBE0": 1546.0, "r²SCAN": 1536.0, "PBEsol": 1375.0}, {"member": "Mg_Ga, S = 1/2", "note": "its spin is spread widely", "HSE06": -51.0, "DD-PBE0": -38.2, "r²SCAN": -39.1, "PBEsol": -26.2}, {"member": "O_P, S = 1/2", "HSE06": 2109.0, "DD-PBE0": 1925.0, "r²SCAN": 2043.0, "PBEsol": 1650.0}, {"member": "Zn_Ga, S = 1/2", "note": "its spin is spread widely", "HSE06": -47.7, "DD-PBE0": -36.4, "r²SCAN": -37.1, "PBEsol": -24.9}, {"member": "v_P, S = 1/2", "HSE06": 1981.0, "DD-PBE0": 1866.0, "r²SCAN": 1909.0, "PBEsol": 1725.0}], "agreement": {"margin": 1.0, "all methods": {"on_each_member's_sign": {"agree": 6, "disagree": 0}, "on_each_pair's_order": {"agree": 12, "disagree": 1, "too_close_to_tell": 2}}, "DD-PBE0 against HSE06": {"on_each_member's_sign": {"agree": 6, "disagree": 0}, "on_each_pair's_order": {"agree": 13, "disagree": 0, "too_close_to_tell": 2}, "mean_difference": -58.9, "mean_absolute_difference_as_percent_of_the_mean_size": 7.2, "mean_absolute_difference_in_changes_between_members_as_percent_of_their_mean_size": 7.9}, "r²SCAN against HSE06": {"on_each_member's_sign": {"agree": 6, "disagree": 0}, "on_each_pair's_order": {"agree": 13, "disagree": 0, "too_close_to_tell": 2}, "mean_difference": -34.1, "mean_absolute_difference_as_percent_of_the_mean_size": 4.6, "mean_absolute_difference_in_changes_between_members_as_percent_of_their_mean_size": 4.7}, "PBEsol against HSE06": {"on_each_member's_sign": {"agree": 6, "disagree": 0}, "on_each_pair's_order": {"agree": 12, "disagree": 1, "too_close_to_tell": 2}, "mean_difference": -151.0, "mean_absolute_difference_as_percent_of_the_mean_size": 17.8, "mean_absolute_difference_in_changes_between_members_as_percent_of_their_mean_size": 19.1}}}, {"quantity": "the principal hyperfine coupling of ³¹P, for the shell and along the axis where it's largest in HSE06, in MHz", "methods_and_checks": ["These are calculated by DFT in VASP, in HSE06, a dielectric-dependent PBE0, r²SCAN and PBEsol, all at HSE06's static structure, with no spin–orbit coupling. Even in the hybrids, a small isotropic part can be off by tens of per cent or more for that reason, as each record's tests on radicals show. Each cell has one k-point. For the same spin density a coupling goes as 1/S. Against measured couplings, HSE06's median error in size was 7% for nuclei other than transition-metal guests' own, which passed our check, and 39% for those, which missed it: d³ and d⁵ ions were too small, and the d⁷ and d⁸ ions of Co, Ni and Cu too large."], "members": [{"member": "Cd_Ga, S = 1/2", "HSE06": 326.0, "DD-PBE0": 255.0, "r²SCAN": 297.0}, {"member": "H_i, S = 1/2", "note": "never the lowest charge", "HSE06": 561.0, "DD-PBE0": 535.0, "r²SCAN": 540.0, "PBEsol": 500.0}, {"member": "Mg_Ga, S = 1/2", "note": "its spin is spread widely. In PBEsol this coupling differs between the one k-point and a mesh by 10% of the larger.", "HSE06": 311.0, "DD-PBE0": 230.0, "r²SCAN": 265.0, "PBEsol": 179.0}, {"member": "O_P, S = 1/2", "HSE06": 153.0, "DD-PBE0": 144.0, "r²SCAN": 162.0, "PBEsol": 127.0}, {"member": "Zn_Ga, S = 1/2", "note": "its spin is spread widely. In PBEsol this coupling differs between the one k-point and a mesh by 12% of the larger.", "HSE06": 295.0, "DD-PBE0": 225.0, "r²SCAN": 262.0, "PBEsol": 180.0}, {"member": "v_P, S = 1/2", "HSE06": 173.0, "DD-PBE0": 168.0, "r²SCAN": 182.0, "PBEsol": 161.0}]}]}